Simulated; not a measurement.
{"formula": "V4Mo", "space_group": "R-3m", "property": "magnetic ground state among collinear orders", "method": {"name": "r²SCAN", "program": "dft", "known_error": "On metals of V to Ni other than oxides and halides in our tests, it told rightly whether a magnet has a net moment or is an antiferromagnet in 82 of 96, made strong magnets' net moments 14% too large on average, and gave moments to 13 of 22 that have no magnetic order. Its competing phases and elements may have used any of our builds. Put on one zero, their energies agreed within 0.13 meV per atom in nine of ten, but about one magnetic run in fifty ended in another state."}, "notes": ["The moments are spins alone, and a site's is that within a sphere whose radius is about 0.4 of its atom's shortest bond.", "A label such as V1 counts that element's sites, in the structure's order.", "Plain r²SCAN's moments in the antiferromagnetic metals that we tested were about right where the measured ones are large, but 1 to 2 μB too high where those are about 2 μB or less. Plain r²SCAN also gives moments, small or large, to many metals that have no magnetic order."], "caution": "Some of these results are doubtful; see the notes after them.", "structure": {"cell": {"a": 4.247, "c": 13.147}, "sites": [["V", "6c", 0, 0, 0.1954], ["V", "6c", 0, 0, 0.4004], ["Mo", "3a", 0, 0, 0]], "relaxed_in": "r²SCAN", "starting_structure": "a guess, made by putting other elements into another crystal's structure, and relaxing or resizing it with learned potentials"}, "values": {"magnetic_order": "antiferromagnetic", "kind_of_order_is_decided_in_this_method": false, "net_moment_μB_per_formula_unit": 0.0, "site_moments_μB": {"V1": [0.28, -0.28]}, "list_of_orders": [{"order": "the ground state's order (spins opposed in all of the V1–V1 pairs at 4.38 Å)", "energy_meV_per_magnetic_atom": -1.7}, {"order": "parallel spins", "energy_meV_per_magnetic_atom": -1.1}, {"order": "no moments", "energy_meV_per_magnetic_atom": 0}]}, "ground_state": {"method": "r²SCAN", "program": "dft", "energy_above_hull_meV_per_atom": 6}, "notes_on_the_results": {"notes": ["By their coarse meshes of k-points, the list's energies can be several meV off.", "The magnetic order is undecided, since the lowest states are too close to rank with confidence. One of them has a net moment of 1.1 μB per formula unit, and the values are for another. Spins are parallel out to 4.25 Å, and opposed in all of the V1–V1 pairs at 4.38 Å and in none at 4.96 Å. DFT often gives a metal weak moments that the real one lacks, so this one's may not be real.", "This is the lowest state found from eight collinear starts. The list's distances and energies, per magnetic atom, are from rougher runs with fewer k-points, on the structure relaxed from parallel spins. With the full k-points, and relaxed only where that promised a gain, this state lies 1.6 meV per magnetic atom below the state without moments. Relaxing this order promised next to no gain, so its structure is the one to which the parallel start relaxed. The atoms that count as magnetic here are half of the V."]}}